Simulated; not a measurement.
{"material": "P6₃/m Ba₄Ta₂O₉(0001) on P-3m1 La₂O₂Se(0001)", "family": "junctions of semiconductors and insulators", "design": {"substrate": "La2O2Se", "film": "Ba4Ta2O9", "fit": 1}, "method": "One abrupt interface between two stoichiometric slabs in vacuum, at 0 K, with the film strained to the substrate. Indices are on the axes of each space group's standard setting. Each crystal was relaxed beforehand in r²SCAN+rVV10 in VASP. The learned potential PET-MAD ranked its faces and endings, and with D3 chose the arrangement, and but for magnetic metals and some other magnets set the film's thinning and inner displacements and each slab's far face, which DFT holds as they are. r²SCAN+rVV10 in our DFT code (PAW, 480 eV, dipole correction) relaxed up to 6 Å on each side of the interface, and the same atoms of each slab alone, for up to three pairs of endings. The values are those of the pair with the highest work of separation less the cost of its two cuts, which is the potential's less what the bare slabs gain in DFT. Band edges are those of the unstrained bulk crystals in HSE06, plus any spin–orbit shift from r²SCAN in VASP, lined up by the atoms' potentials in each slab's middle, and followed to the interface along any field there.", "check_against_measurements": {"summary": "The valence offsets were compared with published measurements on 103 pairs, whatever face was measured, and the conduction offsets on 40, many of them derived from measured gaps. They were 0.91 and 0.93 eV off (root mean square). Half of the valence offsets were within 0.38 eV, but 19 missed by over 1 eV, and the worst by 3.9 eV. Sorted afterwards, those with a face that is said to be made neutral by a partly filled plane, or with a warning of a field, did no better than predicting no change, and those with a gap of over 6 eV were about 1.2 eV off. The work and the dipole are unchecked. About a fifth of the library was added after this comparison: most of its magnets, ordered alloys and semimetals, every crystal of over 24 atoms, and those with Pr, Nd or a noble gas.", "properties": {"valence offset": {"bar": "missed, with a mean error in a change of 0.92 eV, against a bar of 0.35 and 1.76 for predicting no change", "least_change_taken_as_resolved": "0.95 eV"}, "conduction offset": {"bar": "missed, with a mean error in a change of 0.70 eV, against a bar of 0.35 and 1.42 for predicting no change", "least_change_taken_as_resolved": "0.95 eV"}}}, "warnings": ["Only those faces of Ba₄Ta₂O₉ that have small cells were tried, so it may have one of lower energy.", "Nothing tests how far the two crystals would react in time, or whether this interface could be grown. Other faces, endings or oxygen contents can give very different values."], "caution": "Some of these results are doubtful; see the notes after them.", "substrate": {"formula": "La2O2Se", "space_group": "P-3m1", "lattice_lengths_A": [4.074, 4.074, 7.153], "face": "(0001)", "cells_in_the_ending": 1, "outer_planes_before_relaxing": "O, La at 0.6 Å, Se at 2.7 Å", "on_the_relaxed_bare_face": "each element's outermost atom lies at a depth of 0.0 Å for O, 0.6 Å for La and 2.6 Å for Se", "hse06_gap_eV": 3.26, "r2scan_rvv10_gap_without_spin_orbit_coupling_eV": 2.71, "spin_orbit_coupling_included": true, "bare_ionisation_energy_eV": 4.81, "bare_electron_affinity_eV": 1.55}, "film": {"formula": "Ba4Ta2O9", "space_group": "P6_3/m", "lattice_lengths_A": [6.069, 6.069, 16.417], "face": "(0001)", "cells_in_the_ending": 2, "outer_planes_before_relaxing": "Ba, O₆ at 1.8 Å, Ba₂ at 2.2 Å, Ta₂ at 2.6 Å", "on_the_relaxed_bare_face": "each element's outermost atom lies at a depth of 0.0 Å for Ba, 1.3 Å for O and 2.3 Å for Ta", "note": "The lattice lengths are the unstrained crystal's, and the bare levels the strained film's.", "hse06_gap_eV": 5.6, "r2scan_rvv10_gap_without_spin_orbit_coupling_eV": 4.56, "spin_orbit_coupling_included": true, "bare_ionisation_energy_eV": 4.35, "bare_electron_affinity_eV": -1.25}, "fit": "4 cells of Ba₄Ta₂O₉(0001) on 9 of La₂O₂Se(0001), with [11-20] along [11-20], in 129.4 Å² and 315 atoms; the film is strained by +0.7% and +0.7% in the plane and −0.7% along its normal", "values": {"valence_offset_eV": -1.82, "conduction_offset_eV": 0.52, "work_of_separation_J_per_m2": 0.55, "shortest_distance_across_A": 2.38, "interface_dipole_eV": -2.28, "alignment": "straddling (type I), with the lower conduction edge in La₂O₂Se and the higher valence edge in La₂O₂Se"}, "standard_errors": {}, "definitions": {"valence_offset_eV": "The film's valence edge less the substrate's.", "conduction_offset_eV": "The film's conduction edge less the substrate's.", "work_of_separation_J_per_m2": "The energy to part the interface into two relaxed slabs, with the film still strained.", "shortest_distance_across_A": "The shortest distance between an atom of the substrate and one of the film.", "interface_dipole_eV": "How far joining raises the film's levels against the substrate's, from where a common vacuum level puts them."}, "search": ["the learned potential PET-MAD, with D3's dispersion, relaxed 32 placings, and has a work of separation of 0.65 J/m² for this one", "La₂O₂Se ends, before relaxing and in one cell of its face, in O, La at 0.6 Å, Se at 2.7 Å", "Ba₄Ta₂O₉(0001) is made neutral by a partly filled outer plane, and ends, before relaxing and in 2 cells of its face, in Ba, O₆ at 1.8 Å, Ba₂ at 2.2 Å, Ta₂ at 2.6 Å"], "other_endings": [], "bonding": "shortest distance across 2.38 Å (O–La, the film's atom first); contacts within 1.17 times their covalent radii and 0.7 Å of both atoms' shortest: O–La 4.6 per nm² at 2.38–2.80 Å, Ba–O 6.2 per nm² at 2.60–3.00 Å, Ba–La 1.5 per nm² at 3.29–4.22 Å", "structure": {"cell_A": [[12.222, 0.0, 0.0], [-6.111, 10.585, 0.0], [0.0, 0.0, 60.48]], "symbols": "O La Se La O O La Se La O O La Se La O O La Se La O O La Se La O O La Se La O O La Se La O O La Se La O O La Se La O O La Se La O O La Se La O O La Se La O O La Se La O O La Se La O O La Se La O O La Se La O O La Se La O O La Se La O O La Se La O O La Se La O O La Se La O O La Se La O O La Se La O O La Se La O O La Se La O O La Se La O O La Se La O Ba O O O O O O Ba Ba Ta Ta Ba O O O Ba O O O Ta Ta Ba Ba O O O O O O Ba Ba O O O O O O Ba Ba Ta Ta Ba O O O Ba O O O Ta Ta Ba Ba O O O O O O Ba Ba O O O O O O Ba Ba Ta Ta Ba O O O Ba O O O Ta Ta Ba Ba O O O O O O Ba Ba O O O O O O Ba Ba Ta Ta Ba O O O Ba O O O Ta Ta Ba Ba O O O O O O Ba Ba O O O O O O Ba Ba Ta Ta Ba O O O Ba O O O Ta Ta Ba Ba O O O O O O Ba Ba O O O O O O Ba Ba Ta Ta Ba O O O Ba O O O Ta Ta Ba Ba O O O O O O Ba", "substrate_atoms": 135, "positions_from_the_learned_potential_A": [[-0.0, 2.35, 7.81], [2.03, 1.18, 8.35], [-0.0, 0.0, 10.43], [-0.0, 2.35, 12.51], [2.04, 1.18, 13.14], [-0.0, 2.35, 14.91], [2.04, 1.18, 15.54], [0.0, 0.0, 17.6], [-0.0, 2.35, 19.66], [2.04, 1.18, 20.29], [-0.0, 2.35, 22.06], [2.05, 1.15, 22.69], [0.01, 0.12, 24.71], [-0.01, 1.53, 28.61], [2.27, 0.78, 27.92], [-2.04, 5.88, 7.81], [-0.0, 4.7, 8.35], [-2.04, 3.53, 10.43], [-2.04, 5.88, 12.51], [-0.0, 4.7, 13.14], [-2.04, 5.88, 14.91], [-0.0, 4.7, 15.54], [-2.04, 3.53, 17.6], [-2.04, 5.88, 19.66], [-0.0, 4.7, 20.29], [-2.04, 5.88, 22.06], [-0.01, 4.68, 22.7], [10.18, 3.5, 24.82], [-1.91, 5.88, 26.58], [0.04, 5.21, 27.69], [-4.08, 9.41, 7.81], [-2.04, 8.23, 8.35], [-4.07, 7.06, 10.43], [-4.07, 9.41, 12.51], [-2.04, 8.23, 13.14], [-4.07, 9.41, 14.91], [-2.04, 8.23, 15.54], [-4.07, 7.06, 17.6], [-4.07, 9.41, 19.66], [-2.04, 8.23, 20.29], [-4.07, 9.41, 22.06], [-2.02, 8.25, 22.68], [-4.05, 7.05, 24.62], [-4.08, 9.45, 26.54], [-2.21, 8.17, 27.36], [4.07, 2.35, 7.81], [6.11, 1.18, 8.35], [4.07, 0.0, 10.43], [4.07, 2.35, 12.51], [6.11, 1.18, 13.14], [4.07, 2.35, 14.91], [6.11, 1.18, 15.54], [4.07, -0.0, 17.6], [4.07, 2.35, 19.66], [6.11, 1.18, 20.29], [4.07, 2.35, 22.06], [6.11, 1.19, 22.72], [4.15, 0.06, 24.82], [4.12, 2.34, 27.38], [6.18, 1.36, 27.51], [2.04, 5.88, 7.81], [4.07, 4.7, 8.35], [2.04, 3.53, 10.43], [2.04, 5.88, 12.51], [4.07, 4.7, 13.14], [2.04, 5.88, 14.91], [4.07, 4.7, 15.54], [2.04, 3.53, 17.6], [2.04, 5.88, 19.66], [4.07, 4.7, 20.29], [2.04, 5.88, 22.06], [4.07, 4.68, 22.69], [2.06, 3.3, 24.76], [1.9, 5.42, 26.47], [4.08, 4.78, 27.45], [-0.0, 9.41, 7.81], [2.03, 8.23, 8.35], [-0.0, 7.06, 10.43], [-0.0, 9.41, 12.51], [2.04, 8.23, 13.14], [-0.0, 9.41, 14.91], [2.04, 8.23, 15.54], [-0.0, 7.06, 17.6], [-0.0, 9.41, 19.66], [2.04, 8.23, 20.29], [-0.0, 9.41, 22.06], [2.03, 8.26, 22.68], [0.07, 7.11, 24.76], [-0.0, 9.57, 27.31], [2.14, 9.02, 27.75], [8.15, 2.35, 7.81], [10.18, 1.18, 8.35], [8.15, 0.0, 10.43], [8.15, 2.35, 12.51], [10.18, 1.18, 13.14], [8.15, 2.35, 14.91], [10.18, 1.18, 15.54], [8.15, -0.0, 17.6], [8.15, 2.35, 19.66], [10.18, 1.18, 20.29], [8.15, 2.35, 22.06], [10.17, 1.2, 22.72], [8.09, 0.09, 24.77], [8.15, 2.55, 27.19], [10.05, 0.99, 27.8], [6.11, 5.88, 7.81], [8.15, 4.7, 8.35], [6.11, 3.53, 10.43], [6.11, 5.88, 12.51], [8.15, 4.7, 13.14], [6.11, 5.88, 14.91], [8.15, 4.7, 15.54], [6.11, 3.53, 17.6], [6.11, 5.88, 19.66], [8.15, 4.7, 20.29], [6.11, 5.88, 22.06], [8.15, 4.68, 22.7], [6.11, 3.5, 24.81], [6.07, 5.94, 26.53], [8.08, 4.98, 27.44], [4.07, 9.41, 7.81], [6.11, 8.23, 8.35], [4.07, 7.06, 10.43], [4.07, 9.41, 12.51], [6.11, 8.23, 13.14], [4.07, 9.41, 14.91], [6.11, 8.23, 15.54], [4.07, 7.06, 17.6], [4.07, 9.41, 19.66], [6.11, 8.23, 20.29], [4.07, 9.41, 22.06], [6.1, 8.24, 22.67], [3.93, 7.06, 24.74], [4.07, 9.6, 26.57], [6.13, 8.23, 27.16], [6.0, 1.61, 52.67], [7.33, 2.97, 51.22], [10.13, 2.05, 51.35], [-2.68, 4.91, 51.18], [-1.66, 8.14, 51.16], [7.31, 7.57, 51.12], [-5.82, 10.37, 51.21], [-3.14, 10.24, 50.72], [-0.11, 5.29, 50.84], [9.04, 3.33, 50.37], [-0.08, 8.66, 50.35], [6.03, 1.57, 48.77], [-1.7, 3.78, 48.9], [8.74, 1.81, 48.87], [7.91, 4.35, 48.89], [-3.15, 6.86, 49.06], [-4.73, 9.19, 48.84], [-0.37, 7.13, 48.88], [-1.26, 9.69, 48.85], [9.07, 3.34, 47.38], [-0.09, 8.63, 47.38], [-3.15, 10.4, 46.93], [-0.09, 5.11, 46.93], [-2.73, 4.97, 46.53], [7.45, 2.89, 46.54], [10.27, 2.16, 46.53], [-5.78, 10.26, 46.53], [-1.72, 8.19, 46.54], [7.22, 7.45, 46.53], [6.02, 1.58, 44.79], [-3.15, 6.87, 44.79], [-3.57, 8.77, 43.05], [4.59, 0.26, 43.05], [1.76, 1.0, 43.05], [-0.52, 3.47, 43.05], [7.64, 5.55, 43.05], [-1.29, 6.29, 43.05], [9.07, 3.34, 42.65], [-0.09, 8.63, 42.65], [-3.15, 10.4, 42.2], [-0.09, 5.11, 42.2], [6.02, 1.58, 40.71], [-4.61, 9.9, 40.72], [3.27, 1.34, 40.71], [-1.98, 9.38, 40.71], [-3.15, 6.87, 40.71], [-1.56, 4.6, 40.72], [6.32, 6.63, 40.71], [7.19, 4.09, 40.71], [-3.15, 10.4, 39.23], [-0.09, 5.1, 39.23], [9.07, 3.34, 38.78], [-0.09, 8.63, 38.78], [4.59, 0.26, 38.37], [1.76, 1.0, 38.38], [-3.57, 8.76, 38.38], [7.64, 5.55, 38.37], [-1.29, 6.29, 38.38], [-0.52, 3.47, 38.38], [6.02, 1.58, 36.64], [-3.15, 6.87, 36.64], [7.45, 2.89, 34.89], [10.27, 2.16, 34.89], [-2.72, 4.97, 34.9], [-1.72, 8.19, 34.89], [7.22, 7.45, 34.89], [-5.78, 10.26, 34.9], [-3.15, 10.4, 34.49], [-0.09, 5.11, 34.49], [9.08, 3.34, 34.03], [-0.11, 8.63, 34.04], [6.02, 1.51, 32.71], [-1.69, 3.89, 32.63], [8.8, 1.86, 32.47], [7.86, 4.3, 32.49], [-3.07, 6.84, 32.74], [-4.8, 9.0, 32.35], [-0.38, 7.1, 32.63], [-1.32, 9.7, 32.6], [9.19, 3.38, 31.05], [-0.19, 8.59, 31.07], [-3.08, 10.5, 30.53], [-0.09, 5.13, 30.43], [-2.75, 5.12, 30.39], [7.83, 2.79, 29.86], [10.66, 2.45, 30.28], [-5.9, 10.28, 30.09], [-1.92, 8.01, 30.54], [6.14, 7.25, 29.96], [-3.74, 7.04, 29.14], [-0.11, 1.61, 52.67], [1.22, 2.97, 51.22], [4.02, 2.05, 51.35], [3.43, 4.91, 51.18], [4.45, 8.14, 51.16], [1.2, 7.57, 51.12], [0.29, 10.37, 51.21], [2.97, 10.24, 50.72], [6.0, 5.29, 50.84], [2.93, 3.33, 50.37], [6.03, 8.66, 50.35], [-0.08, 1.57, 48.77], [4.41, 3.78, 48.9], [2.63, 1.81, 48.87], [1.79, 4.35, 48.89], [2.96, 6.86, 49.06], [1.38, 9.19, 48.84], [5.74, 7.13, 48.88], [4.85, 9.69, 48.85], [2.96, 3.34, 47.38], [6.02, 8.63, 47.38], [2.96, 10.4, 46.93], [6.02, 5.11, 46.93], [3.39, 4.97, 46.53], [1.33, 2.89, 46.54], [4.16, 2.16, 46.53], [0.33, 10.26, 46.53], [4.39, 8.19, 46.54], [1.11, 7.45, 46.53], [-0.09, 1.58, 44.79], [2.96, 6.87, 44.79], [2.54, 8.77, 43.05], [10.7, 0.26, 43.05], [7.87, 1.0, 43.05], [5.59, 3.47, 43.05], [1.53, 5.55, 43.05], [4.82, 6.29, 43.05], [2.96, 3.34, 42.65], [6.02, 8.63, 42.65], [2.96, 10.4, 42.2], [6.02, 5.11, 42.2], [-0.09, 1.58, 40.71], [1.5, 9.9, 40.72], [9.38, 1.34, 40.71], [4.13, 9.38, 40.71], [2.96, 6.87, 40.71], [4.55, 4.6, 40.72], [0.21, 6.63, 40.71], [1.08, 4.09, 40.71], [2.96, 10.4, 39.23], [6.02, 5.1, 39.23], [2.96, 3.34, 38.78], [6.02, 8.63, 38.78], [10.7, 0.26, 38.37], [7.87, 1.0, 38.38], [2.54, 8.76, 38.38], [1.53, 5.55, 38.37], [4.82, 6.29, 38.38], [5.59, 3.47, 38.38], [-0.09, 1.58, 36.64], [2.96, 6.87, 36.64], [1.34, 2.89, 34.89], [4.16, 2.16, 34.89], [3.39, 4.97, 34.9], [4.39, 8.19, 34.89], [1.11, 7.45, 34.89], [0.33, 10.26, 34.9], [2.96, 10.4, 34.49], [6.02, 5.11, 34.49], [2.96, 3.35, 34.05], [6.0, 8.63, 34.04], [-0.13, 1.63, 32.58], [4.43, 3.77, 32.55], [2.7, 1.8, 32.47], [1.75, 4.28, 32.6], [2.85, 6.91, 32.62], [1.22, 9.24, 32.46], [5.54, 7.19, 32.59], [4.93, 9.8, 32.7], [2.89, 3.35, 31.07], [5.74, 8.72, 31.12], [8.65, 0.11, 30.13], [5.95, 4.7, 30.58], [3.18, 5.11, 30.48], [1.31, 2.81, 30.15], [4.17, 2.47, 29.96], [-0.1, 10.06, 29.87], [3.91, 8.65, 30.64], [1.03, 7.44, 30.23], [3.36, 7.05, 28.95]], "relaxed_positions_A": [[-0.0, 2.35, 7.81], [2.03, 1.18, 8.35], [-0.0, 0.0, 10.43], [0.0, 2.35, 12.51], [2.04, 1.18, 13.14], [0.0, 2.35, 14.91], [2.04, 1.18, 15.54], [0.0, 0.0, 17.6], [0.0, 2.35, 19.66], [2.04, 1.18, 20.29], [0.0, 2.35, 22.06], [2.05, 1.16, 22.69], [0.01, 0.09, 24.69], [-0.01, 1.52, 28.65], [2.28, 0.78, 27.92], [-2.04, 5.88, 7.81], [-0.0, 4.7, 8.35], [-2.04, 3.53, 10.43], [-2.04, 5.88, 12.51], [0.0, 4.7, 13.14], [-2.04, 5.88, 14.91], [0.0, 4.7, 15.54], [-2.04, 3.53, 17.6], [-2.04, 5.88, 19.66], [0.0, 4.7, 20.29], [-2.04, 5.88, 22.06], [-0.01, 4.68, 22.69], [10.18, 3.51, 24.81], [-1.93, 5.87, 26.61], [0.03, 5.23, 27.71], [-4.08, 9.41, 7.81], [-2.04, 8.23, 8.35], [-4.07, 7.06, 10.43], [-4.07, 9.41, 12.51], [-2.04, 8.23, 13.14], [-4.07, 9.41, 14.91], [-2.04, 8.23, 15.54], [-4.07, 7.06, 17.6], [-4.07, 9.41, 19.66], [-2.04, 8.23, 20.29], [-4.07, 9.41, 22.06], [-2.03, 8.25, 22.68], [-4.05, 7.05, 24.64], [-4.08, 9.45, 26.55], [-2.22, 8.18, 27.38], [4.07, 2.35, 7.81], [6.11, 1.18, 8.35], [4.07, 0.0, 10.43], [4.07, 2.35, 12.51], [6.11, 1.18, 13.14], [4.07, 2.35, 14.91], [6.11, 1.18, 15.54], [4.07, 0.0, 17.6], [4.07, 2.35, 19.66], [6.11, 1.18, 20.29], [4.07, 2.35, 22.06], [6.11, 1.19, 22.71], [4.14, 0.06, 24.82], [4.11, 2.34, 27.31], [6.18, 1.33, 27.49], [2.04, 5.88, 7.81], [4.07, 4.7, 8.35], [2.04, 3.53, 10.43], [2.04, 5.88, 12.51], [4.07, 4.7, 13.14], [2.04, 5.88, 14.91], [4.07, 4.7, 15.54], [2.04, 3.53, 17.6], [2.04, 5.88, 19.66], [4.07, 4.7, 20.29], [2.04, 5.88, 22.06], [4.08, 4.68, 22.69], [2.06, 3.34, 24.78], [1.9, 5.49, 26.5], [4.1, 4.8, 27.46], [-0.0, 9.41, 7.81], [2.03, 8.23, 8.35], [-0.0, 7.06, 10.43], [0.0, 9.41, 12.51], [2.04, 8.23, 13.14], [0.0, 9.41, 14.91], [2.04, 8.23, 15.54], [0.0, 7.06, 17.6], [0.0, 9.41, 19.66], [2.04, 8.23, 20.29], [0.0, 9.41, 22.06], [2.03, 8.26, 22.68], [0.05, 7.12, 24.77], [-0.0, 9.55, 27.23], [2.13, 8.93, 27.71], [8.15, 2.35, 7.81], [10.18, 1.18, 8.35], [8.15, 0.0, 10.43], [8.15, 2.35, 12.51], [10.18, 1.18, 13.14], [8.15, 2.35, 14.91], [10.18, 1.18, 15.54], [8.15, 0.0, 17.6], [8.15, 2.35, 19.66], [10.18, 1.18, 20.29], [8.15, 2.35, 22.06], [10.18, 1.2, 22.71], [8.09, 0.08, 24.78], [8.15, 2.51, 27.12], [10.03, 0.98, 27.81], [6.11, 5.88, 7.81], [8.15, 4.7, 8.35], [6.11, 3.53, 10.43], [6.11, 5.88, 12.51], [8.15, 4.7, 13.14], [6.11, 5.88, 14.91], [8.15, 4.7, 15.54], [6.11, 3.53, 17.6], [6.11, 5.88, 19.66], [8.15, 4.7, 20.29], [6.11, 5.88, 22.06], [8.15, 4.68, 22.7], [6.11, 3.51, 24.82], [6.08, 5.94, 26.57], [8.08, 4.97, 27.45], [4.07, 9.41, 7.81], [6.11, 8.23, 8.35], [4.07, 7.06, 10.43], [4.07, 9.41, 12.51], [6.11, 8.23, 13.14], [4.07, 9.41, 14.91], [6.11, 8.23, 15.54], [4.07, 7.06, 17.6], [4.07, 9.41, 19.66], [6.11, 8.23, 20.29], [4.07, 9.41, 22.06], [6.1, 8.24, 22.67], [3.95, 7.05, 24.74], [4.07, 9.58, 26.56], [6.11, 8.26, 27.17], [6.01, 1.6, 52.68], [7.34, 2.95, 51.24], [10.14, 2.04, 51.36], [-2.68, 4.9, 51.19], [-1.65, 8.13, 51.17], [7.32, 7.56, 51.14], [-5.81, 10.36, 51.22], [-3.14, 10.23, 50.73], [-0.1, 5.28, 50.85], [9.05, 3.32, 50.38], [-0.07, 8.65, 50.36], [6.04, 1.56, 48.79], [-1.69, 3.76, 48.91], [8.75, 1.79, 48.89], [7.92, 4.34, 48.9], [-3.14, 6.85, 49.08], [-4.73, 9.18, 48.85], [-0.36, 7.12, 48.89], [-1.25, 9.68, 48.86], [9.08, 3.33, 47.39], [-0.09, 8.62, 47.39], [-3.14, 10.39, 46.95], [-0.08, 5.1, 46.95], [-2.72, 4.96, 46.54], [7.45, 2.88, 46.55], [10.28, 2.15, 46.54], [-5.77, 10.25, 46.54], [-1.71, 8.17, 46.55], [7.23, 7.44, 46.54], [6.03, 1.57, 44.8], [-3.14, 6.86, 44.8], [-3.56, 8.75, 43.06], [4.6, 0.25, 43.07], [1.77, 0.99, 43.06], [-0.51, 3.46, 43.06], [7.65, 5.54, 43.07], [-1.28, 6.28, 43.06], [9.08, 3.33, 42.66], [-0.08, 8.62, 42.66], [-3.14, 10.39, 42.21], [-0.08, 5.09, 42.21], [6.03, 1.57, 40.73], [-4.6, 9.89, 40.73], [3.28, 1.32, 40.73], [-1.97, 9.37, 40.73], [-3.14, 6.86, 40.73], [-1.55, 4.59, 40.73], [6.33, 6.62, 40.73], [7.2, 4.07, 40.73], [-3.14, 10.38, 39.24], [-0.08, 5.09, 39.24], [9.08, 3.33, 38.8], [-0.08, 8.62, 38.8], [4.6, 0.24, 38.38], [1.77, 0.98, 38.39], [-3.56, 8.75, 38.4], [7.65, 5.54, 38.38], [-1.28, 6.28, 38.39], [-0.51, 3.46, 38.4], [6.03, 1.57, 36.65], [-3.14, 6.86, 36.65], [7.46, 2.88, 34.9], [10.28, 2.15, 34.91], [-2.71, 4.96, 34.91], [-1.71, 8.17, 34.9], [7.23, 7.44, 34.91], [-5.77, 10.25, 34.91], [-3.14, 10.39, 34.5], [-0.08, 5.09, 34.5], [9.09, 3.33, 34.04], [-0.1, 8.62, 34.05], [6.03, 1.5, 32.73], [-1.67, 3.88, 32.65], [8.81, 1.85, 32.5], [7.87, 4.29, 32.51], [-3.06, 6.82, 32.76], [-4.79, 8.98, 32.38], [-0.37, 7.09, 32.66], [-1.3, 9.69, 32.62], [9.2, 3.37, 31.07], [-0.18, 8.58, 31.08], [-3.04, 10.51, 30.51], [-0.08, 5.12, 30.47], [-2.73, 5.1, 30.39], [7.84, 2.77, 29.89], [10.66, 2.41, 30.31], [-5.85, 10.25, 30.11], [-1.91, 7.99, 30.57], [6.13, 7.22, 29.98], [-3.74, 7.03, 29.18], [-0.1, 1.6, 52.68], [1.23, 2.95, 51.24], [4.03, 2.04, 51.36], [3.44, 4.9, 51.19], [4.46, 8.13, 51.17], [1.21, 7.56, 51.14], [0.3, 10.36, 51.22], [2.98, 10.23, 50.73], [6.01, 5.28, 50.85], [2.94, 3.32, 50.38], [6.04, 8.65, 50.36], [-0.07, 1.56, 48.79], [4.42, 3.76, 48.91], [2.64, 1.79, 48.89], [1.8, 4.34, 48.9], [2.97, 6.85, 49.08], [1.39, 9.18, 48.85], [5.75, 7.12, 48.89], [4.86, 9.68, 48.86], [2.97, 3.33, 47.39], [6.03, 8.62, 47.39], [2.97, 10.39, 46.95], [6.03, 5.1, 46.95], [3.39, 4.96, 46.54], [1.34, 2.88, 46.55], [4.17, 2.15, 46.54], [0.34, 10.25, 46.54], [4.4, 8.17, 46.55], [1.11, 7.44, 46.54], [-0.08, 1.57, 44.8], [2.97, 6.86, 44.8], [2.55, 8.75, 43.06], [10.71, 0.25, 43.07], [7.88, 0.99, 43.06], [5.6, 3.46, 43.06], [1.54, 5.54, 43.07], [4.83, 6.28, 43.06], [2.97, 3.33, 42.66], [6.03, 8.62, 42.66], [2.97, 10.39, 42.21], [6.03, 5.09, 42.21], [-0.08, 1.57, 40.73], [1.51, 9.89, 40.73], [9.39, 1.32, 40.73], [4.14, 9.37, 40.73], [2.97, 6.86, 40.73], [4.56, 4.59, 40.73], [0.22, 6.62, 40.73], [1.09, 4.07, 40.73], [2.97, 10.38, 39.24], [6.03, 5.09, 39.24], [2.97, 3.33, 38.8], [6.03, 8.62, 38.8], [10.71, 0.24, 38.38], [7.88, 0.98, 38.39], [2.55, 8.75, 38.4], [1.54, 5.54, 38.38], [4.83, 6.28, 38.39], [5.6, 3.46, 38.4], [-0.08, 1.57, 36.65], [2.97, 6.86, 36.65], [1.35, 2.88, 34.9], [4.17, 2.15, 34.91], [3.4, 4.96, 34.91], [4.4, 8.17, 34.9], [1.12, 7.44, 34.91], [0.34, 10.25, 34.91], [2.97, 10.39, 34.5], [6.03, 5.09, 34.5], [2.97, 3.35, 34.06], [6.01, 8.62, 34.05], [-0.11, 1.62, 32.61], [4.44, 3.75, 32.57], [2.71, 1.79, 32.49], [1.76, 4.28, 32.63], [2.84, 6.91, 32.64], [1.23, 9.23, 32.48], [5.54, 7.18, 32.6], [4.95, 9.8, 32.71], [2.9, 3.34, 31.09], [5.76, 8.7, 31.13], [8.62, 0.11, 30.11], [5.95, 4.65, 30.58], [3.19, 5.11, 30.52], [1.31, 2.81, 30.18], [4.17, 2.47, 29.97], [-0.1, 10.04, 29.89], [3.93, 8.67, 30.65], [1.06, 7.43, 30.27], [3.39, 7.05, 28.99]], "largest_force_eV_per_A": 0.032}, "notes_on_the_results": {"warnings": ["Ba₄Ta₂O₉'s bare levels, and so the dipole, are those of its partly filled plane, and may be far from a real surface's. So may the line-up, where the crystals hardly bond.", "The joined cell has rearranged, moving an atom of La in La₂O₂Se by 2.0 Å, and another search could end elsewhere."]}, "run_times": ["structure search with the learned potential PET-MAD and D3 (315 atoms): 970 s on 16 vCPUs (AMD EPYC).", "r²SCAN+rVV10 potentials and edges of a bulk crystal in our DFT code, 2 runs (5 to 30 atoms): 5 to 9 s each on 16 vCPUs (AMD EPYC).", "HSE06 band edges of a bulk crystal in our DFT code (5 atoms): 7 s on 16 vCPUs (AMD EPYC).", "HSE06 band edges of a bulk crystal in our DFT code (30 atoms): 21 s on 60 vCPUs (AMD EPYC).", "r²SCAN+rVV10 relaxation of a slab in our DFT code, 3 runs (135 to 315 atoms): 351 to 3,246 s each on 16 vCPUs (Intel Xeon).", "r²SCAN+rVV10 single point of a slab in our DFT code, 3 runs (135 to 315 atoms): 125 to 635 s each on 16 vCPUs (Intel Xeon)."]}